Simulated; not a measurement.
{"material": "Pmn2₁ Cu₂MgSiS₄(010) on P4₂/nmc ZrO₂(101)", "family": "junctions of semiconductors and insulators", "design": {"substrate": "ZrO2 P4_2/nmc", "film": "Cu2MgSiS4", "fit": 1}, "method": "One abrupt interface between two stoichiometric slabs in vacuum, at 0 K, with the film strained to the substrate. Indices are on the axes of each space group's standard setting. Each crystal was relaxed beforehand in r²SCAN+rVV10 in VASP. The learned potential PET-MAD ranked its faces and endings, and with D3 chose the arrangement, and but for magnetic metals and some other magnets set the film's thinning and inner displacements and each slab's far face, which DFT holds as they are. r²SCAN+rVV10 in our DFT code (PAW, 480 eV, dipole correction) relaxed up to 6 Å on each side of the interface, and the same atoms of each slab alone, for up to three pairs of endings. The values are those of the pair with the highest work of separation less the cost of its two cuts, which is the potential's less what the bare slabs gain in DFT. Band edges are those of the unstrained bulk crystals in HSE06, plus any spin–orbit shift from r²SCAN in VASP, lined up by the atoms' potentials in each slab's middle, and followed to the interface along any field there.", "check_against_measurements": {"summary": "The valence offsets were compared with published measurements on 103 pairs, whatever face was measured, and the conduction offsets on 40, many of them derived from measured gaps. They were 0.91 and 0.93 eV off (root mean square). Half of the valence offsets were within 0.38 eV, but 19 missed by over 1 eV, and the worst by 3.9 eV. Sorted afterwards, those with a face that is said to be made neutral by a partly filled plane, or with a warning of a field, did no better than predicting no change, and those with a gap of over 6 eV were about 1.2 eV off. The work and the dipole are unchecked. About a fifth of the library was added after this comparison: most of its magnets, ordered alloys and semimetals, every crystal of over 24 atoms, and those with Pr, Nd or a noble gas.", "properties": {"valence offset": {"bar": "missed, with a mean error in a change of 0.92 eV, against a bar of 0.35 and 1.76 for predicting no change", "least_change_taken_as_resolved": "0.95 eV"}, "conduction offset": {"bar": "missed, with a mean error in a change of 0.70 eV, against a bar of 0.35 and 1.42 for predicting no change", "least_change_taken_as_resolved": "0.95 eV"}}}, "warnings": ["Nothing tests how far the two crystals would react in time, or whether this interface could be grown. Other faces, endings or oxygen contents can give very different values."], "substrate": {"formula": "ZrO2", "space_group": "P4_2/nmc", "lattice_lengths_A": [3.596, 3.596, 5.201], "face": "(101)", "cells_in_the_ending": 1, "outer_planes_before_relaxing": "O₂, Zr₂ at 0.9 Å, O₂ at 1.6 Å, O₂ at 3.1 Å", "on_the_relaxed_bare_face": "each element's outermost atom lies at a depth of 0.0 Å for O and 0.8 Å for Zr", "hse06_gap_eV": 5.69, "r2scan_rvv10_gap_without_spin_orbit_coupling_eV": 4.58, "spin_orbit_coupling_included": true, "bare_ionisation_energy_eV": 8.27, "bare_electron_affinity_eV": 2.57}, "film": {"formula": "Cu2MgSiS4", "space_group": "Pmn2_1", "lattice_lengths_A": [7.507, 6.385, 6.154], "face": "(010)", "cells_in_the_ending": 1, "outer_planes_before_relaxing": "Cu₂S₂, MgSiS at 1.0 Å, S at 1.3 Å", "on_the_relaxed_bare_face": "each element's outermost atom lies at a depth of 0.0 Å for S, 0.7 Å for Cu, 1.0 Å for Si and 1.3 Å for Mg", "note": "The lattice lengths are the unstrained crystal's, and the bare levels the strained film's.", "hse06_gap_eV": 3.11, "r2scan_rvv10_gap_without_spin_orbit_coupling_eV": 2.24, "spin_orbit_coupling_included": true, "bare_ionisation_energy_eV": 5.99, "bare_electron_affinity_eV": 2.88}, "fit": "1 cell of Cu₂MgSiS₄(010) on 2 of ZrO₂(101), with [001] along [10-1], in 45.5 Å² and 132 atoms; the film is strained by +2.8% and −4.2% in the plane and +1.2% along its normal", "values": {"valence_offset_eV": 3.23, "conduction_offset_eV": 0.64, "work_of_separation_J_per_m2": 0.86, "shortest_distance_across_A": 2.04, "interface_dipole_eV": 0.95, "alignment": "staggered (type II), with the lower conduction edge in ZrO₂ and the higher valence edge in Cu₂MgSiS₄"}, "standard_errors": {}, "definitions": {"valence_offset_eV": "The film's valence edge less the substrate's.", "conduction_offset_eV": "The film's conduction edge less the substrate's.", "work_of_separation_J_per_m2": "The energy to part the interface into two relaxed slabs, with the film still strained.", "shortest_distance_across_A": "The shortest distance between an atom of the substrate and one of the film.", "interface_dipole_eV": "How far joining raises the film's levels against the substrate's, from where a common vacuum level puts them."}, "search": ["the learned potential PET-MAD, with D3's dispersion, relaxed 32 placings, and has a work of separation of 0.97 J/m² for this one", "ZrO₂ ends, before relaxing and in one cell of its face, in O₂, Zr₂ at 0.9 Å, O₂ at 1.6 Å, O₂ at 3.1 Å", "Cu₂MgSiS₄ ends, before relaxing and in one cell of its face, in Cu₂S₂, MgSiS at 1.0 Å, S at 1.3 Å"], "other_endings": [], "bonding": "shortest distance across 2.04 Å (Mg–O, the film's atom first); contacts within 1.17 times their covalent radii and 0.7 Å of both atoms' shortest: Mg–O 2.2 per nm² at 2.04 Å, Cu–O 4.4 per nm² at 2.08–2.09 Å, S–Zr 4.4 per nm² at 2.71–2.72 Å", "structure": {"cell_A": [[0.0, 6.323, 0.0], [-7.192, 0.0, 0.0], [0.0, 0.0, 51.84]], "symbols": "O O Zr Zr O O O O Zr Zr O O O O Zr Zr O O O O Zr Zr O O O O Zr Zr O O O O Zr Zr O O O O Zr Zr O O O O Zr Zr O O O O Zr Zr O O O O Zr Zr O O O O Zr Zr O O O O Zr Zr O O O O Zr Zr O O O O Zr Zr O O S S Cu Cu S Si Mg S S Mg Si S Cu Cu S S S S Cu Cu S Si Mg S S Mg Si S Cu Cu S S S S Cu Cu S Si Mg S S Mg Si S Cu Cu S S", "substrate_atoms": 84, "positions_from_the_learned_potential_A": [[-1.82, 5.76, 6.7], [-3.59, 2.26, 6.91], [-3.58, 4.58, 7.64], [-1.8, 1.31, 7.53], [-1.79, 3.7, 8.22], [-3.6, 0.11, 8.47], [-1.8, 1.54, 9.61], [-3.59, 4.3, 9.88], [-3.59, 0.29, 10.53], [-1.8, 3.41, 10.47], [-1.8, 5.74, 11.1], [-3.6, 2.17, 11.38], [-1.8, 3.61, 12.56], [-3.6, 0.02, 12.86], [-3.6, 2.33, 13.45], [-1.8, 5.49, 13.45], [-1.8, 1.47, 14.04], [-3.6, 4.21, 14.33], [-1.8, 5.66, 15.52], [-3.6, 2.07, 15.81], [-3.6, 4.37, 16.41], [-1.8, 1.21, 16.41], [-1.8, 3.52, 17.0], [-3.6, 6.25, 17.29], [-1.8, 1.38, 18.48], [-3.6, 4.11, 18.77], [-3.6, 0.09, 19.36], [-1.8, 3.26, 19.36], [-1.8, 5.56, 19.96], [-3.6, 1.97, 20.25], [-1.84, 3.41, 21.44], [-3.6, 6.2, 21.75], [-3.58, 2.15, 22.31], [-1.8, 5.29, 22.27], [-1.78, 1.31, 22.99], [-3.63, 4.07, 23.19], [-1.71, 5.45, 24.32], [-3.57, 1.95, 24.69], [-3.58, 4.22, 25.23], [-1.81, 0.93, 25.29], [-1.81, 3.42, 25.96], [-3.61, 6.08, 25.95], [-5.41, 5.76, 6.7], [-7.19, 2.26, 6.91], [-7.17, 4.58, 7.64], [-5.4, 1.31, 7.53], [-5.39, 3.7, 8.22], [-0.01, 0.11, 8.47], [-5.4, 1.54, 9.61], [-7.19, 4.3, 9.88], [-7.19, 0.29, 10.53], [-5.39, 3.41, 10.47], [-5.39, 5.74, 11.1], [-0.0, 2.17, 11.38], [-5.39, 3.61, 12.56], [0.0, 0.02, 12.86], [0.0, 2.33, 13.45], [-5.39, 5.49, 13.45], [-5.39, 1.47, 14.04], [0.0, 4.21, 14.33], [-5.39, 5.66, 15.52], [0.0, 2.07, 15.81], [0.0, 4.37, 16.41], [-5.39, 1.21, 16.41], [-5.39, 3.52, 17.0], [0.0, 6.25, 17.29], [-5.39, 1.38, 18.48], [0.0, 4.11, 18.77], [0.0, 0.09, 19.36], [-5.39, 3.26, 19.36], [-5.39, 5.56, 19.96], [0.0, 1.97, 20.25], [-5.37, 3.41, 21.43], [-7.19, 6.17, 21.74], [-7.18, 2.1, 22.31], [-5.39, 5.28, 22.29], [-5.38, 1.33, 22.98], [-0.01, 3.96, 23.17], [-5.56, 5.5, 24.34], [-7.18, 1.85, 24.85], [-0.01, 4.2, 25.22], [-5.29, 1.0, 25.25], [-5.38, 3.43, 25.94], [-0.16, 5.92, 26.34], [-5.56, 4.05, 45.14], [-1.75, 4.05, 45.14], [-5.47, 6.13, 44.43], [-1.85, 6.13, 44.43], [-0.07, 1.15, 44.23], [-0.06, 3.32, 44.1], [-3.66, 3.37, 43.8], [-3.66, 0.87, 43.67], [-0.06, 3.97, 42.03], [-0.06, 0.13, 41.96], [-3.66, 0.16, 41.65], [-3.66, 4.35, 41.57], [-5.5, 3.24, 40.76], [-1.81, 3.24, 40.76], [-5.36, 0.96, 40.64], [-1.95, 0.96, 40.64], [-5.57, 4.11, 38.62], [-1.74, 4.11, 38.62], [-5.44, 0.07, 38.52], [-1.9, 0.08, 38.52], [-0.06, 1.17, 37.65], [-0.06, 3.32, 37.57], [-3.65, 3.29, 37.36], [-3.67, 0.83, 37.27], [-0.07, 3.99, 35.54], [-0.05, 0.13, 35.46], [-3.65, 0.15, 35.24], [-3.66, 4.33, 35.17], [-5.49, 3.25, 34.29], [-1.85, 3.23, 34.29], [-5.33, 0.95, 34.19], [-1.97, 0.94, 34.19], [-5.58, 4.11, 32.18], [-1.72, 4.11, 32.17], [-5.56, 0.08, 32.06], [-1.76, 0.09, 32.05], [-0.06, 1.13, 30.98], [-0.05, 3.25, 31.13], [-3.65, 3.33, 30.94], [-3.66, 0.87, 31.0], [-0.03, 4.07, 29.15], [-0.1, 6.28, 28.29], [-3.67, 0.34, 28.95], [-3.65, 4.54, 28.79], [-5.43, 3.48, 27.99], [-1.85, 3.52, 28.0], [-5.31, 1.24, 27.99], [-2.04, 1.29, 28.02]], "relaxed_positions_A": [[-1.82, 5.76, 6.7], [-3.59, 2.26, 6.91], [-3.58, 4.58, 7.64], [-1.8, 1.31, 7.53], [-1.79, 3.7, 8.22], [-3.6, 0.11, 8.47], [-1.8, 1.54, 9.61], [-3.59, 4.3, 9.88], [-3.59, 0.29, 10.53], [-1.8, 3.41, 10.47], [-1.8, 5.74, 11.1], [-3.6, 2.17, 11.38], [-1.8, 3.61, 12.56], [-3.6, 0.02, 12.86], [-3.6, 2.33, 13.45], [-1.8, 5.49, 13.45], [-1.8, 1.47, 14.04], [-3.6, 4.21, 14.33], [-1.8, 5.66, 15.52], [-3.6, 2.07, 15.81], [-3.6, 4.37, 16.41], [-1.8, 1.21, 16.41], [-1.8, 3.52, 17.0], [-3.6, 6.25, 17.29], [-1.8, 1.38, 18.48], [-3.6, 4.11, 18.77], [-3.6, 0.09, 19.36], [-1.8, 3.26, 19.36], [-1.8, 5.56, 19.96], [-3.6, 1.97, 20.25], [-1.84, 3.42, 21.43], [-3.6, 6.18, 21.73], [-3.58, 2.16, 22.32], [-1.8, 5.3, 22.29], [-1.79, 1.28, 22.93], [-3.63, 4.07, 23.21], [-1.7, 5.46, 24.33], [-3.56, 1.93, 24.68], [-3.58, 4.2, 25.25], [-1.79, 0.93, 25.33], [-1.8, 3.38, 25.93], [-3.61, 6.08, 25.94], [-5.41, 5.76, 6.7], [-7.19, 2.26, 6.91], [-7.17, 4.58, 7.64], [-5.4, 1.31, 7.53], [-5.39, 3.7, 8.22], [-0.01, 0.11, 8.47], [-5.4, 1.54, 9.61], [-7.19, 4.3, 9.88], [-7.19, 0.29, 10.53], [-5.39, 3.41, 10.47], [-5.39, 5.74, 11.1], [-0.0, 2.17, 11.38], [-5.39, 3.61, 12.56], [0.0, 0.02, 12.86], [0.0, 2.33, 13.45], [-5.39, 5.49, 13.45], [-5.39, 1.47, 14.04], [0.0, 4.21, 14.33], [-5.39, 5.66, 15.52], [0.0, 2.07, 15.81], [0.0, 4.37, 16.41], [-5.39, 1.21, 16.41], [-5.39, 3.52, 17.0], [0.0, 6.25, 17.29], [-5.39, 1.38, 18.48], [0.0, 4.11, 18.77], [0.0, 0.09, 19.36], [-5.39, 3.26, 19.36], [-5.39, 5.56, 19.96], [0.0, 1.97, 20.25], [-5.37, 3.42, 21.43], [-7.19, 6.16, 21.72], [-7.18, 2.1, 22.34], [-5.4, 5.29, 22.31], [-5.37, 1.31, 22.95], [-0.0, 3.96, 23.17], [-5.57, 5.51, 24.36], [-7.18, 1.81, 24.79], [-0.01, 4.21, 25.24], [-5.28, 1.01, 25.26], [-5.38, 3.4, 25.91], [-0.18, 5.93, 26.35], [-5.56, 4.05, 45.16], [-1.75, 4.05, 45.16], [-5.47, 6.13, 44.44], [-1.85, 6.13, 44.44], [-0.07, 1.14, 44.24], [-0.06, 3.32, 44.11], [-3.66, 3.37, 43.82], [-3.66, 0.87, 43.68], [-0.06, 3.97, 42.05], [-0.06, 0.12, 41.98], [-3.66, 0.16, 41.66], [-3.66, 4.34, 41.58], [-5.5, 3.24, 40.77], [-1.81, 3.24, 40.78], [-5.36, 0.95, 40.65], [-1.95, 0.96, 40.65], [-5.57, 4.11, 38.63], [-1.74, 4.11, 38.63], [-5.44, 0.07, 38.54], [-1.9, 0.08, 38.53], [-0.06, 1.17, 37.66], [-0.06, 3.31, 37.58], [-3.65, 3.29, 37.37], [-3.67, 0.82, 37.28], [-0.07, 3.99, 35.55], [-0.05, 0.13, 35.47], [-3.65, 0.15, 35.26], [-3.66, 4.33, 35.18], [-5.49, 3.24, 34.31], [-1.85, 3.22, 34.31], [-5.33, 0.95, 34.21], [-1.97, 0.94, 34.21], [-5.58, 4.1, 32.18], [-1.73, 4.11, 32.18], [-5.56, 0.07, 32.09], [-1.76, 0.07, 32.08], [-0.06, 1.13, 30.99], [-0.05, 3.24, 31.16], [-3.65, 3.31, 30.93], [-3.67, 0.85, 30.99], [-0.03, 4.07, 29.16], [-0.1, 6.29, 28.36], [-3.67, 0.32, 28.96], [-3.65, 4.52, 28.76], [-5.45, 3.45, 27.99], [-1.82, 3.5, 28.01], [-5.31, 1.22, 27.97], [-2.05, 1.28, 28.01]], "largest_force_eV_per_A": 0.035}, "run_times": ["structure search with the learned potential PET-MAD and D3 (132 atoms): 283 s on 16 vCPUs (AMD EPYC).", "r²SCAN+rVV10 potentials and edges of a bulk crystal in our DFT code, 2 runs (6 to 16 atoms): 4 to 19 s each on 16 vCPUs (AMD EPYC, Intel Xeon).", "HSE06 band edges of a bulk crystal in our DFT code, 2 runs (6 to 16 atoms): 6 to 22 s each on 16 vCPUs (AMD EPYC, Intel Xeon).", "r²SCAN+rVV10 relaxation of a slab in our DFT code, 3 runs (48 to 132 atoms): 47 to 403 s each on 16 vCPUs (AMD EPYC, Intel Xeon).", "r²SCAN+rVV10 single point of a slab in our DFT code, 3 runs (48 to 132 atoms): 24 to 236 s each on 16 vCPUs (AMD EPYC)."]}